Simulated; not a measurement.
{"series": "The cleavage of fcc Cu, with H between sites, 1 in 4 cells", "what_changes": "the plane", "about": "These values are gathered from the members' own records, and the series may have further members that aren't given here. A pair of members is compared in the methods that have both. The methods disagree on it if two put it in opposite orders, each by more than any stated margin, and it's otherwise too close to tell if one is within that margin. Signs are counted likewise. A percentage is null where the mean size is within the margin. Agreement between methods doesn't show that they're right.", "quantities": [{"quantity": "the change in the relaxed work of separation, in eV for each guest", "methods_and_checks": ["The work of separation is the energy to part the crystal at a cut, per unit area, and so is the sum of the two new faces' energies. The rigid one moves the two sides apart with no atom relaxed, and the traction is its slope with the opening. The relaxed work's change for each guest is the guest's energy on the new face less that in the crystal, which is the segregation energy in Rice and Wang's theory of embrittlement. A negative one weakens the crystal. The number of guests is fixed, as in a fast fracture, and every cell is neutral. r²SCAN relaxed a member in VASP 6.6.1 (a patched build), and any other functional is a single point on its structures, strained to its own lattice but for HSE06 and r²SCAN+rVV10. On the cases calculated so far, the main method passed its check against published measurements, most of them taken from abstracts or at second hand: against hydrogen's measured heats of adsorption on metals, less those of solution, the sign was right in 16 of 16. The size was off by 27% (0.19 eV) at the median of 16, and typically 1.3 times the measured one, and the order was right in 96% of the pairs whose measurements differ by over 30%."], "members": [{"member": "(1 1 1)", "r2SCAN": -0.79, "PBEsol": -0.7, "RPBE": -0.67, "r2SCAN+rVV10": -0.79}, {"member": "(1 0 0)", "r2SCAN": -0.69, "PBEsol": -0.63, "RPBE": -0.55, "r2SCAN+rVV10": -0.7}, {"member": "(1 1 0)", "r2SCAN": -0.69, "PBEsol": -0.55, "RPBE": -0.59, "r2SCAN+rVV10": -0.68}], "agreement": {"margin": 0.03, "all methods": {"on_each_member's_sign": {"agree": 3, "disagree": 0}, "on_each_pair's_order": {"agree": 2, "disagree": 1}}, "PBEsol against r2SCAN": {"on_each_member's_sign": {"agree": 3, "disagree": 0}, "on_each_pair's_order": {"agree": 2, "disagree": 0, "too_close_to_tell": 1}, "mean_difference": 0.0967, "mean_absolute_difference_as_percent_of_the_mean_size": 13.4, "mean_absolute_difference_in_changes_between_members_as_percent_of_their_mean_size": 80.0}, "RPBE against r2SCAN": {"on_each_member's_sign": {"agree": 3, "disagree": 0}, "on_each_pair's_order": {"agree": 2, "disagree": 0, "too_close_to_tell": 1}, "mean_difference": 0.12, "mean_absolute_difference_as_percent_of_the_mean_size": 16.6, "mean_absolute_difference_in_changes_between_members_as_percent_of_their_mean_size": 40.0}, "r2SCAN+rVV10 against r2SCAN": {"on_each_member's_sign": {"agree": 3, "disagree": 0}, "on_each_pair's_order": {"agree": 2, "disagree": 0, "too_close_to_tell": 1}, "mean_difference": 0.0, "mean_absolute_difference_as_percent_of_the_mean_size": 0.9, "mean_absolute_difference_in_changes_between_members_as_percent_of_their_mean_size": 20.0}}}, {"quantity": "the change in the peak of the rigid traction, in per cent", "methods_and_checks": ["The work of separation is the energy to part the crystal at a cut, per unit area, and so is the sum of the two new faces' energies. The rigid one moves the two sides apart with no atom relaxed, and the traction is its slope with the opening. The relaxed work's change for each guest is the guest's energy on the new face less that in the crystal, which is the segregation energy in Rice and Wang's theory of embrittlement. A negative one weakens the crystal. The number of guests is fixed, as in a fast fracture, and every cell is neutral. r²SCAN relaxed a member in VASP 6.6.1 (a patched build), and any other functional is a single point on its structures, strained to its own lattice but for HSE06 and r²SCAN+rVV10. On the cases calculated so far, the main method passed its check against published measurements, most of them taken from abstracts or at second hand: against hydrogen's measured heats of adsorption on metals, less those of solution, the sign was right in 16 of 16. The size was off by 27% (0.19 eV) at the median of 16, and typically 1.3 times the measured one, and the order was right in 96% of the pairs whose measurements differ by over 30%."], "members": [{"member": "(1 1 1)", "r2SCAN": -11.6, "PBEsol": -9.1, "RPBE": -9.6, "r2SCAN+rVV10": -10.8}, {"member": "(1 0 0)", "r2SCAN": -8.8, "PBEsol": -8.0, "RPBE": -9.0, "r2SCAN+rVV10": -8.2}, {"member": "(1 1 0)", "r2SCAN": -5.0, "PBEsol": -4.2, "RPBE": -3.9, "r2SCAN+rVV10": -4.7}], "agreement": {"margin": 1.0, "all methods": {"on_each_member's_sign": {"agree": 3, "disagree": 0}, "on_each_pair's_order": {"agree": 2, "disagree": 0, "too_close_to_tell": 1}}, "PBEsol against r2SCAN": {"on_each_member's_sign": {"agree": 3, "disagree": 0}, "on_each_pair's_order": {"agree": 3, "disagree": 0}, "mean_difference": 1.37, "mean_absolute_difference_as_percent_of_the_mean_size": 16.1, "mean_absolute_difference_in_changes_between_members_as_percent_of_their_mean_size": 25.8}, "RPBE against r2SCAN": {"on_each_member's_sign": {"agree": 3, "disagree": 0}, "on_each_pair's_order": {"agree": 2, "disagree": 0, "too_close_to_tell": 1}, "mean_difference": 0.967, "mean_absolute_difference_as_percent_of_the_mean_size": 13.0, "mean_absolute_difference_in_changes_between_members_as_percent_of_their_mean_size": 33.3}, "r2SCAN+rVV10 against r2SCAN": {"on_each_member's_sign": {"agree": 3, "disagree": 0}, "on_each_pair's_order": {"agree": 3, "disagree": 0}, "mean_difference": 0.567, "mean_absolute_difference_as_percent_of_the_mean_size": 6.7, "mean_absolute_difference_in_changes_between_members_as_percent_of_their_mean_size": 7.6}}}]}